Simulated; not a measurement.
{"series": "Adsorption of butyl compounds, BuX, on Ru(0001), with a full layer of H in fcc hollows", "what_changes": "the head group X", "about": "These values are gathered from the members' own records, and the series may have further members that aren't given here. A pair of members is compared in the methods that have both. The methods disagree on it if two put it in opposite orders, each by more than any stated margin, and it's otherwise too close to tell if one is within that margin. Signs are counted likewise. A percentage is null where the mean size is within the margin. Agreement between methods doesn't show that they're right.", "quantities": [{"quantity": "adsorption energy, in eV", "methods_and_checks": ["Plane-wave PAW DFT, with one adsorbate in a periodic slab's cell. A learned potential proposed the poses, r²SCAN+rVV10 relaxed the best, and the other functionals took its lowest structure, which they relaxed again on metals and left as it was elsewhere, so another form may be lower in them. Each value is for the lowest structure found in which the adsorbate stays whole, counted from the clean slab and the free adsorbate, and is negative for binding. A member that reacted in every start, or in effect in its lowest structure, is missing. Reactions weren't searched for and no barrier was calculated, so a member with no remark on a lower product may be only metastable too. Members can also differ in their cell, as each one's coverage shows, and unlike surfaces in their slab's thickness and in how fully they're ended."], "members": [{"member": "BuNH2", "note": "1.0 per nm²; N bonded to the surface's Ru at 2.41 Å; its class is unchecked against measurements", "r²SCAN+rVV10": -0.77, "rev-vdW-DF2": -0.66, "vdW-DF2": -0.5}, {"member": "BuOH", "note": "1.0 per nm²; no bond to the surface; its class is unchecked against measurements", "r²SCAN+rVV10": -0.56, "rev-vdW-DF2": -0.47, "vdW-DF2": -0.44}, {"member": "BuSH", "note": "1.0 per nm²; no bond to the surface; its class is unchecked against measurements", "r²SCAN+rVV10": -0.65, "rev-vdW-DF2": -0.57, "vdW-DF2": -0.5}, {"member": "BuPO3H2", "note": "0.6 per nm²; O partly bonded to the surface's Ru at 2.77 Å; its class is unchecked against measurements", "r²SCAN+rVV10": -0.83, "rev-vdW-DF2": -0.67, "vdW-DF2": -0.63}], "agreement": {"margin": 0.05, "all methods": {"on_each_member's_sign": {"agree": 4, "disagree": 0}, "on_each_pair's_order": {"agree": 4, "disagree": 0, "too_close_to_tell": 2}}, "rev-vdW-DF2 against r²SCAN+rVV10": {"on_each_member's_sign": {"agree": 4, "disagree": 0}, "on_each_pair's_order": {"agree": 5, "disagree": 0, "too_close_to_tell": 1}, "mean_difference": 0.11, "mean_absolute_difference_as_percent_of_the_mean_size": 15.7, "mean_absolute_difference_in_changes_between_members_as_percent_of_their_mean_size": 28.0}, "vdW-DF2 against r²SCAN+rVV10": {"on_each_member's_sign": {"agree": 4, "disagree": 0}, "on_each_pair's_order": {"agree": 5, "disagree": 0, "too_close_to_tell": 1}, "mean_difference": 0.185, "mean_absolute_difference_as_percent_of_the_mean_size": 26.3, "mean_absolute_difference_in_changes_between_members_as_percent_of_their_mean_size": 53.8}}}]}